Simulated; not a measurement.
{"series": "Thermal ALD from TiF4 and Al(CH3)3 and then H2", "what_changes": "the film or its face", "about": "These values are gathered from the members' own records, and the series may have further members that aren't given here. A pair of members is compared in the methods that have both. The methods disagree on it if two put it in opposite orders, each by more than any stated margin, and it's otherwise too close to tell if one is within that margin. Signs are counted likewise. A percentage is null where the mean size is within the margin. Agreement between methods doesn't show that they're right.", "quantities": [{"quantity": "the width of the film's window of self-limited growth up to 400 °C, in K (25 for each temperature in it)", "methods_and_checks": ["Our own mean-field simulations of thermal ALD on one face of the film, every 25 °C from 50 to 650 °C, with rate constants from plane-wave DFT: rev-vdW-DF2's structures and vibrations, and each functional's single points. Doses are 10 Pa of the precursor for 2 s and 100 Pa of each co-reactant for 10 s. optB88-vdW is close kin to rev-vdW-DF2, and RPBE has no dispersion, which can give a molecule a false barrier to landing. The model has only the film's own surface and buries free carbon only where a quantity says so, so it can miss the decomposition that ends a real window. It assumes that by-products never return, so that an uphill cycle can run, that a dose of Si or B limits itself, and that just one layer of a compound film can react in a cycle, and mixes freely. It also assumes that H and a co-reactant's own species don't crowd the precursor's, though in DFT's layers they do. Many windows rest on that, so a note gives rev-vdW-DF2's value with shared crowding where it differs. Each cycle has its own list of steps, whose choice can change a carbon-bearing precursor's growth hundreds of times, and decide whether there is any. A full layer can jam, since a step's products need their whole size in it, which can give a false lack of growth. Growth can be very sensitive to those sizes: making one residue 7% smaller cut one cycle's a hundredfold, and giving fragments that differ only in H their own sizes, in place of one, moved some onsets by over 200 K, in several functionals alike. Growth counts as the film's where it's near its composition, the precursor doesn't go on depositing with its residues, and no one foreign solid stays favoured, with over one atom a nm² of its foreign elements on the face, through all the doses (in unlimited growth, the precursor's) of the last cycle, or of most of the last ones where they swing. One usually is after some dose, so a real film may be impure. Growth doesn't count as self-limited where a longer dose of the precursor, or of a co-reactant with Al or Zn, was found to raise the deposit steeply, to several layers. All four functionals put every checked deposition from a halide, a carbonyl or RuO4 too far uphill, by about half of its enthalpy's mean size, so a lack of growth, or etching, may be false even where they agree. This model missed our pass mark against published processes (70% of each outcome right, and temperatures within 50 K, better than guessing their median and 75% in order). So did an earlier version, whose cases guided its changes. It ran at its own doses, on flat faces, and is fitted to no case, but wasn't built blind to any. Growth counted, self-limited or not, at any temperature that the paper tried, unless one foreign solid stayed favoured. The figures are rev-vdW-DF2's. Its new cases are too few for a pass. Of 6 processes that grew the metal, it grew it in 3, but all of those are just old cases with one more dose. In 6 that grew an oxide or a nitride, it grew no metal, but nothing else either. For 7 precursors, its temperatures of decomposition were a mean 219 K from the published ones (42% of the absolute temperature; +162 K with its sign), or 120 K (23%; +40 K) if their carbon can become graphite, against 85 K for guessing their median. Many of the published ones are only upper bounds, and one is disputed. On the old cases, which are no test of the changes, it grew the metal in 19 of the 24 that did (RPBE in 4, and rev-vdW-DF2 in 2 if every adsorbate crowds every other), and wrongly in 3 of the 11 that didn't. It was off by 78 K (16%; +58 K) in 18 lowest reported temperatures of growth, against 47 K for guessing, and by 267 K (50%; +255 K) in 8 of decomposition, or 126 K (24%; +37 K) with graphite, against 86 K. Temperatures outside 50 to 650 °C count as those ends, and without graphite 9 of the 15 precursors didn't decompose below 650 °C. Most of the processes that grew the metal burn the ligands of Ru, Rh or Ir, and none confirms the model's growth from a chloride, or of a silicide or an aluminide. The model also missed our pass mark on published processes for Co, Cu, Ni, Pt, W and four nitrides, with no silicide or aluminide among them. They were listed beforehand, but the model was then changed after runs on closely related cycles, and a few weren't calculated. In rev-vdW-DF2 it grew the metal in 13 of 15 that did (7 if every adsorbate crowds every other, and 4 in RPBE), though two of those were only a Cu precursor's own decomposition. The count stayed at 13 until more of nitrogen's steps were added, which made it 14, but that came after these results had been seen, so the gain is no test. It grew the metal in just 2 of 12 more that had been set aside as poorer tests. It grew a conducting nitride in 2 of 10 that did, and only from 450 °C. Of 28 that gave an oxide, another nitride or nothing, it wrongly grew the conductor in 11 (4 with that crowding), and nothing in 14. With O₂ or O₃ as the only co-reactant, all 12 processes of Co, Cu, Ni and W really gave oxides, but it gave the metal in 7. It was off by a mean 122 K (23% of the absolute temperature; +89 K with its sign) in 11 lowest reported temperatures of growth, most of all on the nitrides, against 79 K for guessing their median. In 11 temperatures of decomposition, many only bounds and none on Cu or Ni, it was off by 264 K (51%; +264 K), or 135 K (26%; +84 K) with graphite, against 66 K. Those figures count as 650 °C the 2 that didn't grow below that, and the 7 that didn't decompose (1 with graphite)."], "members": [{"member": "Al₃Ti(110)", "note": "AlF or AlF3 or TiF3 leaves as fast as its vapour pressure in the model allows at 275 to 450 °C in rev-vdW-DF2; 375 to 625 °C in r²SCAN+rVV10; 300 to 475 °C in optB88-vdW; 150 °C in RPBE. That rate is an upper bound, and the pressure can be several powers of ten off, so any etching, onset or end of growth there is unsure. Up to 400 °C the film is etched as TiF3 in only some functionals (400 °C in rev-vdW-DF2; 250 to 400 °C in RPBE), so that may be their error. At 250 °C that gas's vapour pressure is about 1e-7 Pa in rev-vdW-DF2, 1e-10 Pa in r²SCAN+rVV10, 1e-9 Pa in optB88-vdW and 1e1 Pa in RPBE. In rev-vdW-DF2 at 350 to 400 °C a dose converts or removes nearly all of the main solid in the one layer within reach, so with a deeper reach it might go on. Near or below the simulated amounts of C*, DFT's layers rebuild the face or react, so their saturation is unsure, and a real face may go on reacting.", "rev-vdW-DF2": 0.0, "optB88-vdW": 0.0, "RPBE": 0.0}, {"member": "γ-TiAl(110)", "note": "AlF or AlF3 or TiF3 leaves as fast as its vapour pressure in the model allows at 275 to 375 °C in rev-vdW-DF2; 375 to 625 °C in r²SCAN+rVV10; 325 to 400 °C in optB88-vdW. That rate is an upper bound, and the pressure can be several powers of ten off, so any etching, onset or end of growth there is unsure. Up to 400 °C the film is etched as TiF3 in only some functionals (275 to 400 °C in RPBE), so that may be their error. At 275 °C that gas's vapour pressure is about 1e-6 Pa in rev-vdW-DF2, 1e-9 Pa in r²SCAN+rVV10, 1e-7 Pa in optB88-vdW and 1e2 Pa in RPBE. Near or below the simulated amounts of C*, DFT's layers rebuild the face or react, so their saturation is unsure, and a real face may go on reacting.", "rev-vdW-DF2": 0.0, "r²SCAN+rVV10": 0.0, "optB88-vdW": 0.0, "RPBE": 0.0}]}]}